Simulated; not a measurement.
{"formula": "RbLa2NbO6", "space_group": "C2/m", "property": "lattice thermal conductivity", "of": {"temperature_K": 300}, "method": {"name": "the phonons' Boltzmann equation with three-phonon, four-phonon and isotope scattering, and wave-like tunnelling between branches, on forces from r²SCAN", "program": "The DFT code, phono3py 4.13 and FourPhonon 1.3, with our own scripts for the force constants", "known_error": "In our test of r²SCAN near 300 K on 44 crystals that are bonded in three dimensions, it lay typically 13% above single crystals' measured values and 50% above polycrystals', and one in ten was off by a factor of 2."}, "notes": ["The crystal is taken as perfectly ordered, and any mixing of its elements on one kind of site, as in a solid solution, would usually lower the conductivity, and greatly if their masses differ widely.", "The conductivity is a mean over directions, for the perfect lattice as it is at 0 K, whether or not that survives to this temperature.", "The force constants were fitted to the forces in 70 randomly displaced supercells, with Born charges found by perturbation theory with r²SCAN.", "The strongest bonds set the cubic forces' share, which says little of a loosely held atom.", "The carriers' medians are weighted by the heat that each mode carries, and that of the free path needn't be the product of the other two. These medians follow whichever modes still carry the heat, so more scattering can raise them.", "Branches are counted from the lowest at each wavevector.", "The phonons' mesh has 270 wavevectors, and a listed mode's share of the heat is that of all its equivalent wavevectors together. The modes nearest Γ also stand for the longer waves that the mesh misses, so their shares, and those of the lowest frequencies, depend on the mesh.", "Tunnelling between branches is in the conductivity, and is left out of the shares of the heat and of the medians.", "An element's sites are numbered in the order in which the structure lists them.", "Wavevectors q are in the reciprocal axes of the conventional cell.", "The remaining notes are on the crystal's structure and ground state.", "In a wide-gap oxide of Ti, V, Nb, Ta, Mo or W, the gap in r²SCAN is typically 0 to 15% below the measured edge of absorption, by our tests."], "values": {"conductivity_W_per_m_K": 3.4, "conductivity_by_axis_W_per_m_K": {"a": 3.3, "b": 4.2, "c": 2.7}, "isotopically_pure_conductivity_W_per_m_K": 3.4, "conductivity_in_100_nm_grains_W_per_m_K": 2.4, "conductivity_by_axis_within_one_100_nm_grain_W_per_m_K": {"a": 2.4, "b": 3.0, "c": 1.9}, "frequency_below_which_heat_is_carried_in_100_nm_grains_cm-1": {"50%": 58, "90%": 253}, "percent_of_heat_by_the_lowest_three_branches_in_100_nm_grains": 66, "lattice_thermal_diffusivity_mm2_per_s": 1.6, "isochoric_heat_capacity_MJ_per_m3_K": 2.1, "heat_carriers": {"median_free_path_nm": 35, "median_speed_km_per_s": 2.6, "median_lifetime_ps": 12, "percent_of_heat_capacity_that_carries_half_the_heat": 0.58}, "frequency_below_which_heat_is_carried_cm-1": {"50%": 51, "90%": 140}, "percent_of_heat_by_frequency_cm-1": {"0 to 50": 46, "50 to 100": 39, "100 to 150": 6, "150 to 200": 1, "200 to 250": 1, "250 to 300": 1, "300 to 350": 1, "over 350": 5}, "percent_of_heat_by_branch": {"1": 24, "2": 30, "3": 23, "4": 2, "5": 2, "6": 1, "7 to 60": 18}, "modes_that_carry_the_most_heat": [{"branch": 3, "at": "q = (0, 1/9, 0)", "equivalent_wavevectors": 2, "frequency_cm-1": 37, "speed_km_per_s": 5.8, "lifetime_ps": 32, "percent_of_heat": 4.7}, {"branch": 2, "at": "q = (1/3, 1/9, 0)", "equivalent_wavevectors": 4, "frequency_cm-1": 38, "speed_km_per_s": 3.6, "lifetime_ps": 28, "percent_of_heat": 3.9}, {"branch": 3, "at": "q = (1/3, 0, 0)", "equivalent_wavevectors": 2, "frequency_cm-1": 51, "speed_km_per_s": 5.3, "lifetime_ps": 19, "percent_of_heat": 3.5}, {"branch": 1, "at": "q = (0, 0, 1/5)", "equivalent_wavevectors": 2, "frequency_cm-1": 20, "speed_km_per_s": 2.4, "lifetime_ps": 100, "percent_of_heat": 3.4}, {"branch": 3, "at": "q = (0, 1/9, 1/5)", "equivalent_wavevectors": 4, "frequency_cm-1": 51, "speed_km_per_s": 4.9, "lifetime_ps": 12, "percent_of_heat": 2.7}, {"branch": 2, "at": "q = (1/3, 1/9, −1/5)", "equivalent_wavevectors": 4, "frequency_cm-1": 40, "speed_km_per_s": 3.4, "lifetime_ps": 21, "percent_of_heat": 2.4}, {"branch": 3, "at": "q = (1/3, 1/9, 0)", "equivalent_wavevectors": 4, "frequency_cm-1": 56, "speed_km_per_s": 4.8, "lifetime_ps": 9.7, "percent_of_heat": 2.3}, {"branch": 3, "at": "q = (0, 0, 1/5)", "equivalent_wavevectors": 2, "frequency_cm-1": 38, "speed_km_per_s": 4.6, "lifetime_ps": 18, "percent_of_heat": 2.3}], "heat_capacity_weighted_anharmonic_linewidth_percent_of_frequency": 2.5, "cubic_forces_at_classical_thermal_displacements_percent_of_harmonic": 15, "four_phonon_percent_of_heat_carrying_phonons_scattering": 4, "tunnelling_percent_of_conductivity": 11}, "structure": {"cell": {"a": 12.926, "b": 5.825, "c": 8.966, "beta": 106.24}, "sites": [["Rb", "4i", 0.1182, 0, 0.4779], ["La", "4i", 0.1303, 0, 0.9306], ["La", "4i", 0.4125, 0, 0.7957], ["Nb", "4i", 0.3411, 0, 0.2928], ["O", "4g", 0, 0.2518, 0], ["O", "4i", 0.3303, 0, 0.4926], ["O", "8j", 0.0513, 0.2728, 0.7149], ["O", "8j", 0.2364, 0.2305, 0.1694]], "relaxed_in": "r²SCAN", "starting_structure": "a guess, made by putting other elements into another crystal's structure, and relaxing or resizing it with learned potentials"}, "ground_state": {"method": "r²SCAN", "program": "dft", "energy_above_hull_meV_per_atom": 0, "magnetic_order": "none"}, "notes_on_the_results": {"notes": ["The conductivity would be 4% higher without four-phonon scattering, and 1% higher in the relaxation-time approximation.", "Our own correction for the longest sound waves, which phono3py's mesh samples poorly, gives 16% of the conductivity.", "The grains' walls are taken to scatter every phonon. The conductivity in grains includes 0.38 W/(m K) of tunnelling, which was calculated again with the walls' scattering added to the modes' widths. The values by axis within one grain include tunnelling.", "Tunnelling isn't calculated again for the mean values without four-phonon scattering and with one isotope of each element, but is held at 0.38 W/(m K).", "By the fitted force constants, the lowest optical mode at Γ is 82 cm⁻¹, moving the atoms mostly along c, with 95% of its kinetic energy on Rb; and the lowest mode of the waves that double the cell, at q = (0, 0, 1/2), is 39 cm⁻¹, moving the atoms mostly along a, with 67% of its kinetic energy on La (38% on La1 and 28% on La2), 16% on O and 14% on Nb. Under 40 cm⁻¹ the fit can be off by tens of cm⁻¹, and can hide a weak instability. A mode can be low because its atoms are heavy, so these shares needn't show which atom is held most loosely.", "A separate calculation of its harmonic spectrum, by frozen waves, found no imaginary mode at its own wavevectors."]}, "run_times": {"this_property": ["Drawing of randomly displaced supercells: 2 s on 4 vCPUs (AMD EPYC).", "r²SCAN single point, 72 runs: from 7 s (80 atoms, 3 k-points) to 42 s (100 atoms, 6 k-points) on 16 vCPUs, summing to 22 min.", "r²SCAN single point, 2 runs (60 atoms, 4 k-points): 18 s each on 4 vCPUs (Intel Xeon).", "r²SCAN DFPT permittivity and Born charges with their ground state (20 atoms, 30 k-points, further k-points of its own for the field's response): 23 s on 16 vCPUs (Intel Xeon).", "phono3py and FourPhonon, phonon Boltzmann transport with three-phonon scattering and randomly sampled four-phonon processes, after a fit of force constants to given forces (20 atoms, 270 three-phonon q-points): 6.0 min on 16 vCPUs (AMD EPYC).", "Together these used 7.6 vCPU-hours."]}}